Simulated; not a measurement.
{"series": "Adsorption of MeOH on bare Al₂O₃", "what_changes": "its form and face", "about": "These values are gathered from the members' own records, and the series may have further members that aren't given here. A pair of members is compared in the methods that have both. The methods disagree on it if two put it in opposite orders, each by more than any stated margin, and it's otherwise too close to tell if one is within that margin. Signs are counted likewise. A percentage is null where the mean size is within the margin. Agreement between methods doesn't show that they're right.", "quantities": [{"quantity": "adsorption energy, in eV", "methods_and_checks": ["Plane-wave PAW DFT, with one adsorbate in a periodic slab's cell. A learned potential proposed the poses, r²SCAN+rVV10 relaxed the best, and the other functionals took its lowest structure, which they relaxed again on metals and left as it was elsewhere, so another form may be lower in them. Each value is for the lowest structure found in which the adsorbate stays whole, counted from the clean slab and the free adsorbate, and is negative for binding. A member that reacted in every start, or in effect in its lowest structure, is missing. Reactions weren't searched for and no barrier was calculated, so a member with no remark on a lower product may be only metastable too. Members can also differ in their cell, as each one's coverage shows, and unlike surfaces in their slab's thickness and in how fully they're ended."], "members": [{"member": "bare α-Al₂O₃(0001)", "note": "0.7 per nm²; O bonded to the surface's Al at 1.90 Å", "r²SCAN+rVV10": -1.62, "rev-vdW-DF2": -1.46, "RPBE-D3": -1.37, "HSE06-D3": -1.6, "ωB97M-V": -1.61}, {"member": "bare α-Al₂O₃(1-102)", "note": "0.8 per nm²; O bonded to the surface's Al at 1.91 Å, hydrogen-bonded", "r²SCAN+rVV10": -1.8, "rev-vdW-DF2": -1.67, "RPBE-D3": -1.56, "HSE06-D3": -1.73, "ωB97M-V": -1.76}, {"member": "bare amorphous Al₂O₃", "note": "0.9 per nm²; O bonded to the surface's Al at 1.93 Å; the search also met a lower product of a reaction, at -2.21 eV in r²SCAN+rVV10; its class is unchecked against measurements. ", "r²SCAN+rVV10": -1.51, "rev-vdW-DF2": -1.35, "RPBE-D3": -1.23, "HSE06-D3": -1.42, "ωB97M-V": -1.5}], "agreement": {"margin": 0.05, "all methods": {"on_each_member's_sign": {"agree": 3, "disagree": 0}, "on_each_pair's_order": {"agree": 3, "disagree": 0}}, "rev-vdW-DF2 against r²SCAN+rVV10": {"on_each_member's_sign": {"agree": 3, "disagree": 0}, "on_each_pair's_order": {"agree": 3, "disagree": 0}, "mean_difference": 0.15, "mean_absolute_difference_as_percent_of_the_mean_size": 9.1, "mean_absolute_difference_in_changes_between_members_as_percent_of_their_mean_size": 10.3}, "RPBE-D3 against r²SCAN+rVV10": {"on_each_member's_sign": {"agree": 3, "disagree": 0}, "on_each_pair's_order": {"agree": 3, "disagree": 0}, "mean_difference": 0.257, "mean_absolute_difference_as_percent_of_the_mean_size": 15.6, "mean_absolute_difference_in_changes_between_members_as_percent_of_their_mean_size": 13.8}, "HSE06-D3 against r²SCAN+rVV10": {"on_each_member's_sign": {"agree": 3, "disagree": 0}, "on_each_pair's_order": {"agree": 3, "disagree": 0}, "mean_difference": 0.06, "mean_absolute_difference_as_percent_of_the_mean_size": 3.7, "mean_absolute_difference_in_changes_between_members_as_percent_of_their_mean_size": 24.1}, "ωB97M-V against r²SCAN+rVV10": {"on_each_member's_sign": {"agree": 3, "disagree": 0}, "on_each_pair's_order": {"agree": 3, "disagree": 0}, "mean_difference": 0.02, "mean_absolute_difference_as_percent_of_the_mean_size": 1.2, "mean_absolute_difference_in_changes_between_members_as_percent_of_their_mean_size": 10.3}}}]}